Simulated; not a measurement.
{"material": "Fd-3m Si(100) on I-43m Li₃NbO₄(100)", "family": "junctions of semiconductors and insulators", "design": {"substrate": "Li3NbO4", "film": "Si", "fit": 1}, "method": "One abrupt interface between two stoichiometric slabs in vacuum, at 0 K, with the film strained to the substrate. Indices are on the axes of each space group's standard setting. Each crystal was relaxed beforehand in r²SCAN+rVV10 in VASP. The learned potential PET-MAD ranked its faces and endings, and with D3 chose the arrangement, and but for magnetic metals and some other magnets set the film's thinning and inner displacements and each slab's far face, which DFT holds as they are. r²SCAN+rVV10 in our DFT code (PAW, 480 eV, dipole correction) relaxed up to 6 Å on each side of the interface, and the same atoms of each slab alone, for up to three pairs of endings. The values are those of the pair with the highest work of separation less the cost of its two cuts, which is the potential's less what the bare slabs gain in DFT. Band edges are those of the unstrained bulk crystals in HSE06, plus any spin–orbit shift from r²SCAN in VASP, lined up by the atoms' potentials in each slab's middle, and followed to the interface along any field there.", "check_against_measurements": {"summary": "The valence offsets were compared with published measurements on 103 pairs, whatever face was measured, and the conduction offsets on 40, many of them derived from measured gaps. They were 0.91 and 0.93 eV off (root mean square). Half of the valence offsets were within 0.38 eV, but 19 missed by over 1 eV, and the worst by 3.9 eV. Sorted afterwards, those with a face that is said to be made neutral by a partly filled plane, or with a warning of a field, did no better than predicting no change, and those with a gap of over 6 eV were about 1.2 eV off. The work and the dipole are unchecked. About a fifth of the library was added after this comparison: most of its magnets, ordered alloys and semimetals, every crystal of over 24 atoms, and those with Pr, Nd or a noble gas.", "properties": {"valence offset": {"bar": "missed, with a mean error in a change of 0.92 eV, against a bar of 0.35 and 1.76 for predicting no change", "least_change_taken_as_resolved": "0.95 eV"}, "conduction offset": {"bar": "missed, with a mean error in a change of 0.70 eV, against a bar of 0.35 and 1.42 for predicting no change", "least_change_taken_as_resolved": "0.95 eV"}}}, "known_limit": "Our DFT code often warns that a k-mesh, which is shifted off Γ, lacks the crystal's symmetry. For 107 bulk crystals with that warning, the HSE06 gaps were within 0.1 eV of VASP's. Its effect on the slabs is untested.", "warnings": ["Only those faces of Li₃NbO₄ that have small cells were tried, so it may have one of lower energy.", "Nothing tests how far the two crystals would react in time, or whether this interface could be grown. Other faces, endings or oxygen contents can give very different values."], "caution": "Some of these results are doubtful; see the notes after them.", "substrate": {"formula": "Li3NbO4", "space_group": "I-43m", "lattice_lengths_A": [8.359, 8.359, 8.359], "face": "(100)", "cells_in_the_ending": 1, "outer_planes_before_relaxing": "Li₆Nb₂O₈, Li₆Nb₂O₈ at 2.3 Å", "on_the_relaxed_bare_face": "each element's outermost atom lies at a depth of 0.0 Å for O, 0.1 Å for Li and 0.4 Å for Nb", "hse06_gap_eV": 5.48, "r2scan_rvv10_gap_without_spin_orbit_coupling_eV": 4.44, "spin_orbit_coupling_included": true, "bare_ionisation_energy_eV": 7.31, "bare_electron_affinity_eV": 1.83}, "film": {"formula": "Si", "space_group": "Fd-3m", "lattice_lengths_A": [5.431, 5.431, 5.431], "face": "(100)", "cells_in_the_ending": 1, "outer_planes_before_relaxing": "Si, Si at 1.4 Å, Si at 2.7 Å", "note": "The lattice lengths are the unstrained crystal's, and the bare levels the strained film's.", "hse06_gap_eV": 1.12, "r2scan_rvv10_gap_without_spin_orbit_coupling_eV": 0.72, "spin_orbit_coupling_included": false, "bare_ionisation_energy_eV": 5.15, "bare_electron_affinity_eV": 4.04}, "fit": "5 cells of Si(100) on 1 of Li₃NbO₄(100), with [031] along [001], in 69.9 Å² and 255 atoms; the film is strained by −2.6% and −2.6% in the plane and +2.4% along its normal", "values": {"valence_offset_eV": 4.19, "conduction_offset_eV": -0.18, "work_of_separation_J_per_m2": 0.83, "shortest_distance_across_A": 1.73, "interface_dipole_eV": 2.03, "alignment": "straddling (type I), with the lower conduction edge in Si and the higher valence edge in Si"}, "standard_errors": {}, "definitions": {"valence_offset_eV": "The film's valence edge less the substrate's.", "conduction_offset_eV": "The film's conduction edge less the substrate's.", "work_of_separation_J_per_m2": "The energy to part the interface into two relaxed slabs, with the film still strained.", "shortest_distance_across_A": "The shortest distance between an atom of the substrate and one of the film.", "interface_dipole_eV": "How far joining raises the film's levels against the substrate's, from where a common vacuum level puts them."}, "search": ["the learned potential PET-MAD, with D3's dispersion, relaxed 32 placings, and has a work of separation of 0.97 J/m² for this one", "Li₃NbO₄ ends, before relaxing and in one cell of its face, in Li₆Nb₂O₈, Li₆Nb₂O₈ at 2.3 Å", "Si ends, before relaxing and in one cell of its face, in Si, Si at 1.4 Å, Si at 2.7 Å", "the far face of Si, away from the interface, is capped with hydrogen, which the count of atoms includes"], "other_endings": [], "bonding": "shortest distance across 1.73 Å (Si–O, the film's atom first); contacts within 1.17 times their covalent radii and 0.7 Å of both atoms' shortest: Si–O 2.9 per nm² at 1.73–1.77 Å, Si–Li 4.3 per nm² at 2.61–2.76 Å", "structure": {"cell_A": [[8.359, 0.0, 0.0], [0.0, 8.359, 0.0], [0.0, 0.0, 60.48]], "symbols": "Li Li O O Li Li Li Li O O O O O O Nb Nb Nb Nb O O O O O O Li Li Li Li O O Li Li Li Li O O Li Li Li Li O O O O O O Nb Nb Nb Nb O O O O O O Li Li Li Li O O Li Li Li Li O O Li Li Li Li O O O O O O Nb Nb Nb Nb O O O O O O Li Li Li Li O O Li Li Li Li O O Li Li Li Li O O O O O O Nb Nb Nb Nb O O O O O O Li Li Li Li O O Li Li Li Li O O Li Li Li Li O O O O O O Nb Nb Nb Nb O O O O O O Li Li Li Li O O Li Li Si Si Si Si Si Si Si Si Si Si Si Si Si Si Si Si Si H H Si Si Si Si Si Si Si Si Si Si Si Si Si Si Si Si Si H H Si Si Si Si Si Si Si Si Si Si Si Si Si Si Si Si Si H H Si Si Si Si Si Si Si Si Si Si Si Si Si Si Si Si Si H H Si Si Si Si Si Si Si Si Si Si Si Si Si Si Si Si Si H H", "substrate_atoms": 160, "positions_from_the_learned_potential_A": [[7.3, 1.06, 7.8], [1.06, 7.3, 7.8], [3.27, 3.27, 7.69], [5.09, 5.08, 7.68], [7.44, 5.17, 7.77], [0.92, 3.19, 7.78], [5.17, 7.45, 7.77], [3.19, 0.91, 7.77], [1.2, 5.18, 7.74], [7.16, 3.18, 7.74], [5.18, 1.19, 7.74], [3.18, 7.16, 7.74], [7.32, 7.32, 7.92], [1.04, 1.03, 7.93], [5.29, 3.07, 8.02], [3.07, 5.29, 8.02], [1.19, 1.18, 9.77], [7.18, 7.17, 9.77], [3.14, 5.23, 9.86], [5.23, 3.13, 9.86], [3.05, 1.03, 9.93], [5.31, 7.33, 9.93], [7.32, 5.31, 9.93], [1.03, 3.05, 9.93], [5.06, 1.0, 9.95], [3.3, 7.36, 9.95], [7.36, 3.29, 9.95], [1.0, 5.06, 9.94], [7.41, 0.95, 9.99], [0.95, 7.4, 9.99], [3.16, 3.16, 10.11], [5.2, 5.2, 10.12], [3.16, 5.2, 11.88], [5.2, 3.16, 11.88], [7.41, 7.41, 11.92], [0.95, 0.95, 11.91], [3.29, 1.0, 11.97], [5.07, 7.36, 11.97], [1.0, 3.28, 11.96], [7.36, 5.07, 11.97], [5.32, 1.03, 11.99], [3.04, 7.33, 11.99], [1.03, 5.32, 11.99], [7.33, 3.04, 11.99], [3.15, 3.15, 12.09], [5.21, 5.21, 12.09], [1.18, 7.18, 12.14], [7.18, 1.18, 12.14], [5.36, 5.36, 13.96], [3.0, 3.0, 13.96], [7.33, 1.03, 14.0], [1.03, 7.33, 14.0], [7.22, 5.21, 14.11], [1.14, 3.15, 14.11], [3.15, 1.14, 14.11], [5.21, 7.22, 14.11], [0.89, 5.19, 14.13], [7.47, 3.17, 14.13], [3.17, 7.47, 14.13], [5.19, 0.89, 14.13], [3.23, 5.13, 14.18], [5.13, 3.23, 14.18], [7.35, 7.35, 14.25], [1.01, 1.01, 14.25], [7.35, 1.01, 16.02], [1.01, 7.35, 16.02], [3.23, 3.23, 16.09], [5.13, 5.13, 16.09], [7.47, 5.19, 16.15], [0.89, 3.17, 16.15], [5.19, 7.47, 16.15], [3.17, 0.89, 16.15], [1.14, 5.21, 16.17], [7.22, 3.15, 16.17], [5.21, 1.14, 16.17], [3.15, 7.22, 16.17], [7.33, 7.33, 16.27], [1.03, 1.03, 16.27], [5.36, 3.0, 16.31], [3.0, 5.36, 16.31], [1.18, 1.18, 18.14], [7.18, 7.18, 18.14], [3.15, 5.21, 18.18], [5.21, 3.15, 18.18], [3.04, 1.03, 18.29], [5.32, 7.33, 18.29], [7.33, 5.32, 18.29], [1.03, 3.04, 18.29], [5.07, 1.01, 18.31], [3.29, 7.35, 18.31], [7.35, 3.29, 18.31], [1.01, 5.07, 18.31], [7.41, 0.95, 18.36], [0.95, 7.41, 18.36], [3.17, 3.17, 18.43], [5.19, 5.19, 18.43], [3.17, 5.19, 20.2], [5.19, 3.17, 20.2], [7.41, 7.41, 20.27], [0.95, 0.95, 20.27], [3.29, 1.01, 20.33], [5.07, 7.35, 20.33], [1.01, 3.29, 20.33], [7.35, 5.07, 20.33], [5.32, 1.03, 20.35], [3.04, 7.33, 20.35], [1.03, 5.32, 20.35], [7.33, 3.04, 20.35], [3.15, 3.15, 20.45], [5.21, 5.21, 20.45], [1.18, 7.18, 20.49], [7.18, 1.18, 20.49], [5.33, 5.35, 22.31], [3.02, 3.0, 22.31], [7.34, 1.01, 22.37], [1.02, 7.34, 22.37], [7.21, 5.22, 22.43], [1.14, 3.14, 22.43], [3.14, 1.13, 22.49], [5.21, 7.22, 22.5], [0.91, 5.17, 22.42], [7.43, 3.18, 22.42], [3.15, 7.46, 22.51], [5.2, 0.89, 22.5], [3.22, 5.13, 22.55], [5.14, 3.24, 22.55], [7.33, 7.33, 22.48], [1.02, 1.02, 22.47], [7.37, 1.11, 24.35], [1.01, 7.27, 24.33], [3.24, 3.23, 24.44], [5.12, 5.13, 24.49], [7.51, 5.16, 24.34], [0.84, 3.17, 24.33], [5.12, 7.39, 24.49], [3.19, 0.99, 24.5], [1.09, 5.16, 24.49], [7.25, 3.17, 24.46], [5.24, 1.16, 24.56], [3.09, 7.19, 24.58], [7.39, 7.12, 24.75], [1.02, 1.21, 24.75], [5.41, 3.04, 24.7], [2.94, 5.3, 24.7], [1.24, 1.01, 26.58], [7.14, 7.38, 26.55], [3.06, 5.19, 26.58], [5.33, 3.17, 26.57], [3.05, 1.21, 26.64], [5.31, 7.23, 26.59], [7.53, 5.82, 27.75], [0.7, 2.52, 27.77], [5.01, 1.01, 26.65], [3.34, 7.28, 26.7], [7.01, 2.58, 27.47], [1.31, 5.69, 27.41], [7.36, 0.87, 26.63], [1.0, 7.52, 26.79], [3.5, 3.26, 27.22], [5.02, 5.2, 26.79], [0.89, 2.96, 51.41], [2.71, 3.49, 50.09], [1.88, 5.17, 48.7], [0.2, 4.35, 47.32], [1.03, 2.68, 45.93], [2.7, 3.52, 44.54], [1.87, 5.19, 43.15], [0.2, 4.35, 41.76], [1.03, 2.68, 40.37], [2.7, 3.52, 38.98], [1.87, 5.19, 37.59], [0.2, 4.35, 36.2], [1.03, 2.68, 34.81], [2.66, 3.59, 33.43], [1.82, 5.23, 31.97], [0.15, 4.3, 30.58], [1.52, 2.97, 29.21], [1.13, 2.5, 52.8], [0.23, 4.27, 51.59], [2.57, 7.97, 51.41], [4.39, 0.15, 50.09], [3.55, 1.82, 48.7], [1.87, 1.01, 47.32], [2.7, 7.7, 45.93], [4.38, 0.17, 44.54], [3.54, 1.85, 43.15], [1.87, 1.01, 41.76], [2.7, 7.7, 40.37], [4.38, 0.17, 38.98], [3.54, 1.85, 37.59], [1.87, 1.01, 36.2], [2.7, 7.7, 34.81], [4.36, 0.21, 33.45], [3.5, 1.91, 32.09], [1.94, 1.08, 30.57], [3.3, 7.98, 29.39], [2.8, 7.52, 52.8], [1.9, 0.93, 51.59], [5.91, 1.29, 51.41], [7.73, 1.82, 50.09], [6.89, 3.5, 48.7], [5.21, 2.68, 47.32], [6.05, 1.01, 45.93], [7.72, 1.85, 44.54], [6.88, 3.52, 43.15], [5.21, 2.68, 41.76], [6.05, 1.01, 40.37], [7.72, 1.85, 38.98], [6.88, 3.52, 37.59], [5.21, 2.68, 36.2], [6.05, 1.01, 34.81], [7.76, 1.77, 33.42], [6.93, 3.43, 32.07], [5.21, 2.64, 30.71], [5.43, 0.75, 29.35], [6.14, 0.83, 52.8], [5.24, 2.6, 51.59], [7.58, 6.3, 51.41], [1.04, 6.84, 50.09], [0.21, 0.15, 48.7], [6.88, 7.7, 47.32], [7.72, 6.02, 45.93], [1.03, 6.86, 44.54], [0.2, 0.17, 43.15], [6.88, 7.7, 41.76], [7.72, 6.02, 40.37], [1.03, 6.86, 38.98], [0.2, 0.17, 37.59], [6.88, 7.7, 36.2], [7.72, 6.02, 34.81], [1.01, 6.89, 33.38], [0.19, 0.16, 31.88], [6.76, 7.64, 30.58], [6.98, 5.62, 29.35], [7.81, 5.85, 52.8], [6.92, 7.62, 51.59], [4.24, 4.63, 51.41], [6.06, 5.17, 50.09], [5.22, 6.84, 48.7], [3.54, 6.03, 47.32], [4.38, 4.35, 45.93], [6.05, 5.19, 44.54], [5.21, 6.86, 43.15], [3.54, 6.02, 41.76], [4.38, 4.35, 40.37], [6.05, 5.19, 38.98], [5.21, 6.86, 37.59], [3.54, 6.02, 36.2], [4.38, 4.35, 34.81], [6.08, 5.13, 33.45], [5.24, 6.86, 32.15], [3.59, 6.1, 30.72], [4.76, 4.55, 29.47], [4.47, 4.17, 52.8], [3.57, 5.95, 51.59]], "relaxed_positions_A": [[7.3, 1.06, 7.8], [1.06, 7.3, 7.8], [3.27, 3.27, 7.69], [5.09, 5.08, 7.68], [7.44, 5.17, 7.77], [0.92, 3.19, 7.78], [5.17, 7.45, 7.77], [3.19, 0.91, 7.77], [1.2, 5.18, 7.74], [7.16, 3.18, 7.74], [5.18, 1.19, 7.74], [3.18, 7.16, 7.74], [7.32, 7.32, 7.92], [1.04, 1.03, 7.93], [5.29, 3.07, 8.02], [3.07, 5.29, 8.02], [1.19, 1.18, 9.77], [7.18, 7.17, 9.77], [3.14, 5.23, 9.86], [5.23, 3.13, 9.86], [3.05, 1.03, 9.93], [5.31, 7.33, 9.93], [7.32, 5.31, 9.93], [1.03, 3.05, 9.93], [5.06, 1.0, 9.95], [3.3, 7.36, 9.95], [7.36, 3.29, 9.95], [1.0, 5.06, 9.94], [7.41, 0.95, 9.99], [0.95, 7.4, 9.99], [3.16, 3.16, 10.11], [5.2, 5.2, 10.12], [3.16, 5.2, 11.88], [5.2, 3.16, 11.88], [7.41, 7.41, 11.92], [0.95, 0.95, 11.91], [3.29, 1.0, 11.97], [5.07, 7.36, 11.97], [1.0, 3.28, 11.96], [7.36, 5.07, 11.97], [5.32, 1.03, 11.99], [3.04, 7.33, 11.99], [1.03, 5.32, 11.99], [7.33, 3.04, 11.99], [3.15, 3.15, 12.09], [5.21, 5.21, 12.09], [1.18, 7.18, 12.14], [7.18, 1.18, 12.14], [5.36, 5.36, 13.96], [3.0, 3.0, 13.96], [7.33, 1.03, 14.0], [1.03, 7.33, 14.0], [7.22, 5.21, 14.11], [1.14, 3.15, 14.11], [3.15, 1.14, 14.11], [5.21, 7.22, 14.11], [0.89, 5.19, 14.13], [7.47, 3.17, 14.13], [3.17, 7.47, 14.13], [5.19, 0.89, 14.13], [3.23, 5.13, 14.18], [5.13, 3.23, 14.18], [7.35, 7.35, 14.25], [1.01, 1.01, 14.25], [7.35, 1.01, 16.02], [1.01, 7.35, 16.02], [3.23, 3.23, 16.09], [5.13, 5.13, 16.09], [7.47, 5.19, 16.15], [0.89, 3.17, 16.15], [5.19, 7.47, 16.15], [3.17, 0.89, 16.15], [1.14, 5.21, 16.17], [7.22, 3.15, 16.17], [5.21, 1.14, 16.17], [3.15, 7.22, 16.17], [7.33, 7.33, 16.27], [1.03, 1.03, 16.27], [5.36, 3.0, 16.31], [3.0, 5.36, 16.31], [1.18, 1.18, 18.14], [7.18, 7.18, 18.14], [3.15, 5.21, 18.18], [5.21, 3.15, 18.18], [3.04, 1.03, 18.29], [5.32, 7.33, 18.29], [7.33, 5.32, 18.29], [1.03, 3.04, 18.29], [5.07, 1.01, 18.31], [3.29, 7.35, 18.31], [7.35, 3.29, 18.31], [1.01, 5.07, 18.31], [7.41, 0.95, 18.36], [0.95, 7.41, 18.36], [3.17, 3.17, 18.43], [5.19, 5.19, 18.43], [3.17, 5.19, 20.2], [5.19, 3.17, 20.2], [7.41, 7.41, 20.27], [0.95, 0.95, 20.27], [3.29, 1.01, 20.33], [5.07, 7.35, 20.33], [1.01, 3.29, 20.33], [7.35, 5.07, 20.33], [5.32, 1.03, 20.35], [3.04, 7.33, 20.35], [1.03, 5.32, 20.35], [7.33, 3.04, 20.35], [3.15, 3.15, 20.45], [5.21, 5.21, 20.45], [1.18, 7.18, 20.49], [7.18, 1.18, 20.49], [5.32, 5.34, 22.32], [3.02, 3.0, 22.31], [7.34, 1.01, 22.36], [1.02, 7.33, 22.36], [7.2, 5.21, 22.44], [1.14, 3.13, 22.43], [3.14, 1.13, 22.48], [5.21, 7.21, 22.5], [0.92, 5.16, 22.44], [7.43, 3.18, 22.44], [3.16, 7.45, 22.54], [5.19, 0.88, 22.53], [3.22, 5.12, 22.53], [5.13, 3.23, 22.53], [7.33, 7.31, 22.56], [1.02, 1.03, 22.57], [7.36, 1.09, 24.43], [1.03, 7.25, 24.34], [3.23, 3.22, 24.44], [5.1, 5.12, 24.48], [7.53, 5.14, 24.35], [0.83, 3.15, 24.35], [5.12, 7.39, 24.53], [3.16, 1.0, 24.54], [1.11, 5.13, 24.47], [7.23, 3.16, 24.44], [5.21, 1.15, 24.55], [3.08, 7.17, 24.57], [7.42, 7.06, 24.78], [1.03, 1.18, 24.74], [5.39, 3.02, 24.72], [2.94, 5.28, 24.75], [1.2, 1.02, 26.6], [7.15, 7.35, 26.58], [3.05, 5.24, 26.61], [5.31, 3.14, 26.57], [3.03, 1.1, 26.7], [5.3, 7.23, 26.6], [7.52, 5.86, 27.83], [0.64, 2.47, 27.77], [4.99, 1.01, 26.7], [3.31, 7.34, 26.64], [6.97, 2.49, 27.59], [1.31, 5.67, 27.62], [7.33, 0.85, 26.56], [1.01, 7.53, 26.93], [3.59, 3.33, 27.49], [5.02, 5.23, 26.9], [0.87, 3.02, 51.48], [2.69, 3.56, 50.16], [1.85, 5.23, 48.78], [0.17, 4.42, 47.39], [1.01, 2.75, 46.01], [2.68, 3.58, 44.62], [1.84, 5.25, 43.23], [0.17, 4.42, 41.84], [1.01, 2.75, 40.45], [2.68, 3.58, 39.06], [1.84, 5.25, 37.67], [0.17, 4.42, 36.28], [1.01, 2.75, 34.89], [2.64, 3.65, 33.52], [1.81, 5.27, 32.04], [0.16, 4.3, 30.65], [1.54, 3.07, 29.17], [1.1, 2.57, 52.88], [0.2, 4.34, 51.67], [2.54, 8.04, 51.48], [4.36, 0.21, 50.16], [3.52, 1.89, 48.78], [1.84, 1.07, 47.39], [2.68, 7.76, 46.01], [4.35, 0.24, 44.62], [3.51, 1.91, 43.23], [1.84, 1.07, 41.84], [2.68, 7.76, 40.45], [4.35, 0.24, 39.06], [3.51, 1.91, 37.67], [1.84, 1.07, 36.28], [2.68, 7.76, 34.89], [4.34, 0.28, 33.52], [3.49, 2.01, 32.17], [1.83, 1.25, 30.68], [3.53, 8.21, 29.98], [2.77, 7.58, 52.88], [1.88, 1.0, 51.67], [5.88, 1.35, 51.48], [7.7, 1.89, 50.16], [6.87, 3.56, 48.78], [5.19, 2.75, 47.39], [6.02, 1.07, 46.01], [7.69, 1.91, 44.62], [6.86, 3.58, 43.23], [5.19, 2.75, 41.84], [6.02, 1.07, 40.45], [7.69, 1.91, 39.06], [6.86, 3.58, 37.67], [5.19, 2.75, 36.28], [6.02, 1.07, 34.89], [7.73, 1.84, 33.51], [6.91, 3.49, 32.15], [5.2, 2.76, 30.79], [5.54, 0.87, 29.41], [6.12, 0.9, 52.88], [5.22, 2.67, 51.67], [7.56, 6.36, 51.48], [1.02, 6.9, 50.16], [0.18, 0.22, 48.78], [6.86, 7.76, 47.39], [7.69, 6.09, 46.01], [1.01, 6.93, 44.62], [0.17, 0.24, 43.23], [6.86, 7.76, 41.84], [7.69, 6.09, 40.45], [1.01, 6.93, 39.06], [0.17, 0.24, 37.67], [6.86, 7.76, 36.28], [7.69, 6.09, 34.89], [1.0, 6.94, 33.45], [0.18, 0.23, 32.0], [6.8, 7.71, 30.68], [7.04, 5.69, 29.49], [7.79, 5.91, 52.88], [6.89, 7.68, 51.67], [4.21, 4.69, 51.48], [6.03, 5.23, 50.16], [5.2, 6.9, 48.78], [3.52, 6.09, 47.39], [4.35, 4.42, 46.01], [6.02, 5.25, 44.62], [5.19, 6.93, 43.23], [3.51, 6.09, 41.84], [4.35, 4.42, 40.45], [6.02, 5.25, 39.06], [5.19, 6.93, 37.67], [3.51, 6.09, 36.28], [4.35, 4.42, 34.89], [6.05, 5.19, 33.51], [5.22, 6.93, 32.21], [3.6, 6.04, 30.75], [4.89, 4.64, 29.45], [4.44, 4.24, 52.88], [3.55, 6.01, 51.67]], "largest_force_eV_per_A": 0.041}, "notes_on_the_results": {"warnings": ["Alone, the slab of Si has states deep in its gap, as a face that isn't fully reconstructed does. Its bare levels, the dipole and the work may therefore be far from a real surface's, and so may the line-up where the crystals hardly bond.", "The joined cell has rearranged, moving an atom of O in Li₃NbO₄ by 1.3 Å, and another search could end elsewhere.", "The crystals have begun to react or mix, and the values include that. These atoms have lost at least half of their shortest bonds to their own crystal, and are bonded to the other: 2 O of Li₃NbO₄ (from Li to Si).", "Alone, the slab of Si has rearranged, moving an atom of Si by 1.2 Å, much as in the joined cell. Its bare levels are that slab's, and the work is measured against it."]}, "run_times": ["structure search with the learned potential PET-MAD and D3 (255 atoms): 490 s on 16 vCPUs (Intel Xeon).", "r²SCAN+rVV10 potentials and edges of a bulk crystal in our DFT code, 2 runs (2 to 32 atoms): 5 to 9 s each on 16 vCPUs (AMD EPYC, Intel Xeon).", "HSE06 band edges of a bulk crystal in our DFT code (32 atoms): 17 s on 60 vCPUs (AMD EPYC).", "HSE06 band edges of a bulk crystal in our DFT code (2 atoms): 6 s on 16 vCPUs (Intel Xeon).", "r²SCAN+rVV10 relaxation of a slab in our DFT code, 4 runs (95 to 255 atoms): 80 to 1,859 s each on 16 vCPUs (AMD EPYC, Intel Xeon).", "r²SCAN+rVV10 single point of a slab in our DFT code (255 atoms): 258 s on 60 vCPUs (AMD EPYC).", "r²SCAN+rVV10 single point of a slab in our DFT code, 2 runs (95 to 160 atoms): 64 to 142 s each on 16 vCPUs (AMD EPYC)."]}